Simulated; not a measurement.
{"formula": "VFe4AlSi2", "space_group": "R-3m", "property": "infrared spectrum", "method": {"name": "r²SCAN, from the harmonic vibrations at Γ and the Born charges", "program": "dft", "known_error": "In our tests of r²SCAN on 200 measured infrared and Raman lines of 41 crystals, half of the frequencies were within 1.6% and nine in ten within 7%, soft ones worst, but no intensity was compared with a measurement."}, "notes": ["By symmetry, the optical modes are 3A1g + 3Eg, seen in Raman spectra alone; and 4A2u + 4Eu, seen in infrared spectra alone.", "Only a few kinds of bond are examined in naming a mode's motion, so it may also stretch others.", "The lines are at their harmonic, transverse frequencies. Stability away from Γ wasn't calculated. Intensities are areas, averaged over directions and for a mole of the formula as it's written. A relative one has the largest as 100, and is null where symmetry forbids the line. Brackets give the direction of the field that is absorbed. Only the main shares of the kinetic energy are given.", "The remaining notes are on the crystal's structure and ground state.", "In an intermetallic compound, boride, carbide or silicide of a transition metal, the gap in r²SCAN can be too wide as well as too narrow."], "structure": {"cell": {"a": 3.92, "c": 19.24}, "sites": [["V", "3a", 0, 0, 0], ["Fe", "6c", 0, 0, 0.1236], ["Fe", "6c", 0, 0, 0.3732], ["Al", "3b", 0, 0, 0.5], ["Si", "6c", 0, 0, 0.2486]], "relaxed_in": "r²SCAN", "starting_structure": "a guess, made by putting other elements into another crystal's structure, and relaxing or resizing it with learned potentials"}, "values": {"infrared_active_lines": 8, "strongest_line_cm-1": 294, "its_intensity_km_per_mol": 4838, "total_intensity_km_per_mol": 13556, "highest_polar_longitudinal_frequency_cm-1": 455, "lines": [{"frequency_cm-1": 212, "symmetry": "Eu (⊥ c)", "relative_intensity": 2, "raman_active": false, "kinetic_energy": "Fe 61%, V 28%"}, {"frequency_cm-1": 248, "symmetry": "Eg", "relative_intensity": null, "raman_active": true, "kinetic_energy": "Fe 72%, Si 28%"}, {"frequency_cm-1": 287, "symmetry": "A2u (∥ c)", "relative_intensity": 22, "raman_active": false, "kinetic_energy": "Fe 82%, V 17%"}, {"frequency_cm-1": 294, "symmetry": "Eu (⊥ c)", "relative_intensity": 100, "raman_active": false, "kinetic_energy": "V 55%, Fe 44%"}, {"frequency_cm-1": 324, "symmetry": "A2u (∥ c)", "relative_intensity": 28, "raman_active": false, "kinetic_energy": "V 60%, Fe 39%"}, {"frequency_cm-1": 325, "symmetry": "A1g", "relative_intensity": null, "raman_active": true, "kinetic_energy": "Fe 94%"}, {"frequency_cm-1": 336, "symmetry": "A1g", "relative_intensity": null, "raman_active": true, "kinetic_energy": "Fe 99%"}, {"frequency_cm-1": 341, "symmetry": "Eg", "relative_intensity": null, "raman_active": true, "kinetic_energy": "Fe 100%"}, {"frequency_cm-1": 359, "symmetry": "A2u (∥ c)", "relative_intensity": 40, "raman_active": false, "kinetic_energy": "Si 76%, Fe 16%", "motion": "stretches Fe–Si"}, {"frequency_cm-1": 360, "symmetry": "Eu (⊥ c)", "relative_intensity": 72, "raman_active": false, "kinetic_energy": "Si 81%, Fe 16%", "motion": "stretches Fe–Si"}, {"frequency_cm-1": 370, "symmetry": "Eg", "relative_intensity": null, "raman_active": true, "kinetic_energy": "Si 72%, Fe 28%", "motion": "stretches Fe–Si"}, {"frequency_cm-1": 382, "symmetry": "A2u (∥ c)", "relative_intensity": 2, "raman_active": false, "kinetic_energy": "Al 88%"}, {"frequency_cm-1": 385, "symmetry": "A1g", "relative_intensity": null, "raman_active": true, "kinetic_energy": "Si 93%", "motion": "stretches Fe–Si"}, {"frequency_cm-1": 397, "symmetry": "Eu (⊥ c)", "relative_intensity": 13, "raman_active": false, "kinetic_energy": "Al 80%, Fe 17%"}]}, "ground_state": {"method": "r²SCAN", "program": "dft", "energy_above_hull_meV_per_atom": 0, "magnetic_order": "none"}, "notes_on_the_results": {"notes": ["The Born charges, as means over directions and each element's atoms, are 7.29 for V, −4.88 for Fe, 3.57 for Al and 4.34 for Si. A line's dipole needn't follow from the mean Born charges, since their principal values run from −5.99 to −3.77 for Fe."]}, "run_times": {"this_property": ["r²SCAN DFPT Γ-point phonons, permittivity and Born charges with their ground state (8 atoms, 500 k-points, further k-points of its own for the field's response): 28 s on 16 vCPUs (AMD EPYC)."]}}